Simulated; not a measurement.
{"reaction": "RhCl(CO)2 + SiHCl3 → Rh(SiCl3)(CO)2 + HCl", "what": "Silylation in the gas: the SiCl3 of SiHCl3 takes the place of Cl on Rh, and that leaves with its H.", "about": "One reaction of two uncharged molecules in the gas. The first is a precursor for atomic layer or chemical vapour deposition, a fragment of one or the product of its earlier exchanges, and the other a co-reactant, etchant, by-product or radical that it may meet. Such reactions run where doses overlap, and are only analogues of those on a surface. The reaction was listed by rule, so the same pair may react faster in another way, and its molecules may never have been made. Each is taken as a monomer, though some, such as BH3 and many of Al's, dimerise. Formulas show which atoms are joined, and no multiple bonds.", "method": {"program": "PySCF 2.15.1, in Gaussian basis sets with density fitting. Elements beyond Kr have scalar-relativistic core potentials, and lighter ones no relativity.", "search": "The learned potential OrbMol-v2 searched each molecule's shapes, conformers and spins. It sought the path from random guesses with the bonds half made, and by drawing the free molecules together, and followed each saddle down on both sides. Isomers of one complex are taken to interconvert freely.", "structures": "The lowest few forms of each molecule and the lowest path's saddles were relaxed in ωB97X-D3(BJ), in def2-TZVP with def2-SVP on C and H. So were that path's intermediates, and the reactants' complex and the deepest one where the potential binds them by over 34 kJ/mol, in one whole spin. That functional also gave the harmonic vibrations (by finite differences), the dipoles, the Mayer bond orders and the Hirshfeld charges, whose free atoms are spherical, spin-restricted Hartree–Fock ones.", "energies": "Single points on those structures in def2-TZVPD, with no counterpoise correction. ωB97M-V is the main method, and each molecule has the spin that is lowest in it. Open shells are unrestricted, and so is a singlet saddle, pair's complex or molecule with a partly filled d shell, where ωB97X-D3(BJ) finds that lower. Those states were tested for stability only in that functional, from which the others start. The d⁰ molecules of Cr, Ru and Os were tested too, unless a doubt says otherwise, but are taken as open shells only where all four functionals prefer that by 8 kJ/mol or more, since exact exchange favours it. Other singlet molecules are restricted and untested. r²SCAN has no exact exchange, and usually puts barriers too low. Spin–orbit coupling is left out, but for the levels of free O, OH and halogen atoms, which are from separate first-order PBE0 runs in our DFT code.", "CCSD(T)": "On restricted Hartree–Fock orbitals with a frozen core, in def2-TZVPP, plus MP2's change on going to def2-QZVPP. It isn't extrapolated to a complete basis. Transition metals' outer s and p shells, and the d shells of Ga to Br and In to I, are correlated in these valence bases with no counterpoise correction, which overbinds their saddles and complexes (by up to 26 kJ/mol, or 39%, in a few tests in MP2).", "thermal_terms": "Ideal gases at 1 bar, of rigid rotors with unscaled harmonic vibrations, each in one conformer. The entropy of modes under about 100 cm⁻¹ is damped by Grimme's formula. All the methods share these terms."}, "known_errors": ["Against measurements on small molecules, ωB97M-V missed three of our five marks. Its reaction enthalpies are off by 7 kJ/mol on average (8%) in 27 cases with no transition metal, which passed, and by 20 (24%) in 14 with one, which missed. Its 16 rates of abstraction are off threefold on average, which passed. Its 12 other rates are off twentyfold, and their changes between like cases by 106%, which missed. The worst are its only two of transition metals: Ti(NMe2)4 with NH3 is ten million times too slow, for no known reason, and Fe(CO)4 with H2, which changes spin, 20,000 times too fast. Its 20 activation energies are off by 7 kJ/mol (42%), which missed. In that order CCSD(T), which lacks that Ti case, is off by 6%, 16%, elevenfold, eightfold and 21%. Four more cases have no calculated rate. Nearly all the rates are of silanes and germanes, and none is of Mo, W, Ru, Rh or Ir, nor of an exchange between centres, a silylation, an addition to an oxo or a transfer of O.", "In 47 random cases with a rate, most of them small, a separate search from other random starts gave one over ten times higher in 1 (2%), by 300,000 times, and over ten times lower in 2.", "DFT refines only the potential's lowest saddle for a stage, unless that fails. "], "molecules": {"RhCl(CO)2": {"spin": "singlet", "reacting_bonds": ["Rh–Cl 2.24 Å, order 0.84"], "charges_e": ["Rh +0.27"], "dipole_D": 3.4, "symmetry_number": 1}, "SiHCl3": {"spin": "singlet", "reacting_bonds": ["H–Si 1.47 Å, order 0.94"], "dipole_D": 0.83, "symmetry_number": 3}, "Rh(SiCl3)(CO)2": {"spin": "singlet", "reacting_bonds": ["Rh–Si 2.24 Å, order 0.88"], "charges_e": ["Rh +0.06"], "dipole_D": 1.31, "symmetry_number": 1}, "HCl": {"spin": "singlet", "reacting_bonds": ["H–Cl 1.28 Å, order 0.99"], "dipole_D": 1.26, "symmetry_number": 1}}, "reaction_enthalpy_at_298_K_kJ_mol": {"ωB97M-V": 5.6, "PW6B95-D3(BJ)": 5.8, "PBE0-D3(BJ)": 7.6, "r²SCAN-D4": 16.5, "CCSD(T)": 6.3, "range": "10.9 kJ/mol, 130% of their mean size", "signs": "agree"}, "of_which_zero_point_kJ_mol": -7.2, "reaction_entropy_at_298_K_J_mol_K": -25.1, "ωB97M-V_reaction_free_energy_at_1_bar_kJ_mol": {"100 °C": 15.7, "200 °C": 19.0, "300 °C": 22.2, "400 °C": 25.5}, "paths": [{"whole_spin": "singlet", "tries": 240, "path": "The lowest found, which DFT didn't confirm whole, so it has no rate. A lower one may exist.", "stages": [{"no_saddle_in_DFT": "The potential has one between the reactants' complex and the products' complex. DFT converged no saddle from it.", "electronic_energy_of_the_potentials_saddle_over_the_free_reactants_kJ_mol": {"ωB97M-V": 112.1, "PW6B95-D3(BJ)": 110.2, "PBE0-D3(BJ)": 109.8, "r²SCAN-D4": 117.9, "range": "8.1 kJ/mol, 7% of their mean size", "signs": "agree"}}], "lowest_complexes_found": [{"what": "an intermediate that of the reacting bonds has only the old Rh–Cl and the new Rh–Si, off the path that was found", "enthalpy_over_the_free_reactants_at_298_K_kJ_mol": {"ωB97M-V": -81.8, "PW6B95-D3(BJ)": -69.4, "PBE0-D3(BJ)": -73.9, "r²SCAN-D4": -76.7, "range": "12.4 kJ/mol, 16% of their mean size", "signs": "agree"}, "entropy_at_298_K_J_mol_K": -168.8, "parting": ["Rh–Cl 2.29 Å, order 0.89", "H–Si 2.22 Å, order 0.14"], "forming": ["Rh–Si 2.25 Å, order 0.97", "H–Cl 2.73 Å, order 0.00"], "other_bonds_between_the_two": ["Rh–H 1.57 Å, order 0.79"], "charge_on_the_first_reactants_atoms_e": 0.11}, {"what": "the reactants' complex", "enthalpy_over_the_free_reactants_at_298_K_kJ_mol": {"ωB97M-V": -63.8, "PW6B95-D3(BJ)": -60.5, "PBE0-D3(BJ)": -59.1, "r²SCAN-D4": -57.1, "range": "6.7 kJ/mol, 11% of their mean size", "signs": "agree"}, "entropy_at_298_K_J_mol_K": -165.5, "parting": ["Rh–Cl 2.31 Å, order 0.69", "H–Si 1.46 Å, order 0.95"], "forming": ["Rh–Si 3.53 Å, order 0.00", "H–Cl 2.86 Å, order 0.00"], "other_bonds_between_the_two": ["Rh–Cl 2.47 Å, order 0.36"], "charge_on_the_first_reactants_atoms_e": -0.14}]}], "notes_on_the_results": {"doubts": ["In the product an atom bridges the metal and a Si (Si–Cl 2.17 Å, order 0.88), which its formula doesn't show."]}, "run_times": ["search over shapes, conformers and spins, with the learned potential OrbMol-v2, 4 runs (2 to 9 atoms): 10 to 34 s each on 4 vCPUs (AMD EPYC, Intel Xeon).", "ωB97X-D3(BJ) relaxations and vibrations, and single points in four functionals, in PySCF (6 atoms): 1,873 s on 16 vCPUs (AMD EPYC).", "ωB97X-D3(BJ) relaxations and vibrations, and single points in four functionals, in PySCF, 2 runs (5 to 9 atoms): 83 to 1,659 s each on 8 vCPUs (AMD EPYC, Intel Xeon).", "ωB97X-D3(BJ) relaxations and vibrations, and single points in four functionals, in PySCF (2 atoms): 8 s on 4 vCPUs (AMD EPYC).", "search for a reaction's path, with the learned potential OrbMol-v2, 2 runs (11 atoms): 246 to 482 s each on 16 vCPUs (AMD EPYC, Intel Xeon).", "ωB97X-D3(BJ) saddle search and vibrations, and single points in four functionals, in PySCF (11 atoms): 6,635 s on 16 vCPUs (AMD EPYC).", "ωB97X-D3(BJ) relaxation of a complex, its vibrations, and single points in four functionals, in PySCF, 2 runs (11 atoms): 1,162 to 1,222 s each on 16 vCPUs (AMD EPYC).", "CCSD(T) in a triple-zeta basis, and MP2 in that and a quadruple-zeta one, in PySCF (6 atoms): 564 s on 8 vCPUs (AMD EPYC).", "CCSD(T) in a triple-zeta basis, and MP2 in that and a quadruple-zeta one, in PySCF, 2 runs (2 to 5 atoms): 4 to 143 s each on 4 vCPUs (AMD EPYC).", "CCSD(T) in a triple-zeta basis, and MP2 in that and a quadruple-zeta one, in PySCF (9 atoms): 2,422 s on 16 vCPUs (AMD EPYC)."]}